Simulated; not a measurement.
{"reaction": "SiH2Cl2 + SiH2 → SiH2ClSiH2Cl", "what": "Insertion in the gas: SiH2 inserts into the Si–Cl bond.", "about": "One reaction of two uncharged molecules in the gas. The first is a precursor for atomic layer or chemical vapour deposition, a fragment of one or the product of its earlier exchanges, and the other a co-reactant, etchant, by-product or radical that it may meet. Such reactions run where doses overlap, and are only analogues of those on a surface. The reaction was listed by rule, so the same pair may react faster in another way, and its molecules may never have been made. Each is taken as a monomer, though some, such as BH3 and many of Al's, dimerise. Formulas show which atoms are joined, and no multiple bonds.", "method": {"program": "PySCF 2.15.1, in Gaussian basis sets with density fitting. Elements beyond Kr have scalar-relativistic core potentials, and lighter ones no relativity.", "search": "The learned potential OrbMol-v2 searched each molecule's shapes, conformers and spins. It sought the path from random guesses with the bonds half made, and by drawing the free molecules together, and followed each saddle down on both sides. Isomers of one complex are taken to interconvert freely.", "structures": "The lowest few forms of each molecule and the lowest path's saddles were relaxed in ωB97X-D3(BJ), in def2-TZVP with def2-SVP on C and H. So were that path's intermediates, and the reactants' complex and the deepest one where the potential binds them by over 34 kJ/mol, in one whole spin. That functional also gave the harmonic vibrations (by finite differences), the dipoles, the Mayer bond orders and the Hirshfeld charges, whose free atoms are spherical, spin-restricted Hartree–Fock ones.", "energies": "Single points on those structures in def2-TZVPD, with no counterpoise correction. ωB97M-V is the main method, and each molecule has the spin that is lowest in it. Open shells are unrestricted, and so is a singlet saddle, pair's complex or molecule with a partly filled d shell, where ωB97X-D3(BJ) finds that lower. Those states were tested for stability only in that functional, from which the others start. The d⁰ molecules of Cr, Ru and Os were tested too, unless a doubt says otherwise, but are taken as open shells only where all four functionals prefer that by 8 kJ/mol or more, since exact exchange favours it. Other singlet molecules are restricted and untested. r²SCAN has no exact exchange, and usually puts barriers too low. Spin–orbit coupling is left out, but for the levels of free O, OH and halogen atoms, which are from separate first-order PBE0 runs in our DFT code.", "CCSD(T)": "On restricted Hartree–Fock orbitals with a frozen core, in def2-TZVPP, plus MP2's change on going to def2-QZVPP. It isn't extrapolated to a complete basis. Transition metals' outer s and p shells, and the d shells of Ga to Br and In to I, are correlated in these valence bases with no counterpoise correction, which overbinds their saddles and complexes (by up to 26 kJ/mol, or 39%, in a few tests in MP2).", "thermal_terms": "Ideal gases at 1 bar, of rigid rotors with unscaled harmonic vibrations, each in one conformer. The entropy of modes under about 100 cm⁻¹ is damped by Grimme's formula. All the methods share these terms.", "rates": "Transition-state theory from the free reactants over each saddle, with Eckart's tunnelling. That is in series with their meeting, as hard spheres 5 Å across, and with the products' parting, by detailed balance with such a meeting (or for a single product, with its falling apart at kT/h). They're forward rates, in the limit of high pressure, with any complex in a steady state. An error of 10 kJ/mol changes one eightfold at 300 °C. The shared entropies' error can be tenfold too, and isn't in the spread."}, "known_errors": ["Against measurements on small molecules, ωB97M-V missed three of our five marks. Its reaction enthalpies are off by 7 kJ/mol on average (8%) in 27 cases with no transition metal, which passed, and by 20 (24%) in 14 with one, which missed. Its 16 rates of abstraction are off threefold on average, which passed. Its 12 other rates are off twentyfold, and their changes between like cases by 106%, which missed. The worst are its only two of transition metals: Ti(NMe2)4 with NH3 is ten million times too slow, for no known reason, and Fe(CO)4 with H2, which changes spin, 20,000 times too fast. Its 20 activation energies are off by 7 kJ/mol (42%), which missed. In that order CCSD(T), which lacks that Ti case, is off by 6%, 16%, elevenfold, eightfold and 21%. Four more cases have no calculated rate. Nearly all the rates are of silanes and germanes, and none is of Mo, W, Ru, Rh or Ir, nor of an exchange between centres, a silylation, an addition to an oxo or a transfer of O.", "In 47 random cases with a rate, most of them small, a separate search from other random starts gave one over ten times higher in 1 (2%), by 300,000 times, and over ten times lower in 2.", "DFT refines only the potential's lowest saddle for a stage, unless that fails. "], "molecules": {"SiH2Cl2": {"spin": "singlet", "reacting_bonds": ["Si–Cl 2.04 Å, order 1.18"], "charges_e": ["Si +0.35"], "dipole_D": 1.23, "symmetry_number": 2}, "SiH2": {"spin": "singlet", "dipole_D": 0.27, "symmetry_number": 2}, "SiH2ClSiH2Cl": {"spin": "singlet", "reacting_bonds": ["Si–Si 2.32 Å, order 0.93", "Si–Cl 2.06 Å, order 1.11"], "charges_e": ["Si +0.25", "Si +0.25"], "dipole_D": 0.0, "symmetry_number": 2}}, "the_parted_bond_in_the_product": "Si–Cl 3.53 Å, order 0.03", "reaction_enthalpy_at_298_K_kJ_mol": {"ωB97M-V": -208.0, "PW6B95-D3(BJ)": -223.3, "PBE0-D3(BJ)": -237.4, "r²SCAN-D4": -239.3, "CCSD(T)": -212.6, "range": "31.3 kJ/mol, 14% of their mean size", "signs": "agree"}, "of_which_zero_point_kJ_mol": 14.8, "reaction_entropy_at_298_K_J_mol_K": -152.1, "ωB97M-V_reaction_free_energy_at_1_bar_kJ_mol": {"100 °C": -150.6, "200 °C": -134.6, "300 °C": -118.7, "400 °C": -102.8}, "paths": [{"whole_spin": "singlet", "tries": 240, "path": "The lowest found. A lower one may exist.", "stages": [{"saddle_between": "the reactants' complex and the product, by descents in DFT", "imaginary_mode_cm-1": "146i", "enthalpy_over_the_free_reactants_at_298_K_kJ_mol": {"ωB97M-V": -31.3, "PW6B95-D3(BJ)": -48.3, "PBE0-D3(BJ)": -56.8, "r²SCAN-D4": -57.9, "CCSD(T)": -24.2, "range": "33.7 kJ/mol, 77% of their mean size", "signs": "agree"}, "of_which_zero_point_kJ_mol": 10.0, "entropy_at_298_K_J_mol_K": -156.5, "parting": ["Si–Cl 2.17 Å, order 0.81"], "forming": ["Si–Si 2.60 Å, order 0.56", "Si–Cl 2.35 Å, order 0.58"], "charge_on_the_first_reactants_atoms_e": 0.02, "structure_Å": "Cl 0.00 0.00 0.00; Si 1.74 1.27 -0.25; H 2.75 0.72 -1.17; H 2.08 2.05 0.94; Cl 0.82 2.71 -1.45; Si 1.83 -0.92 1.15; H 1.13 -1.09 2.46; H 1.73 -2.29 0.55"}], "lowest_complexes_found": [{"what": "the reactants' complex", "enthalpy_over_the_free_reactants_at_298_K_kJ_mol": {"ωB97M-V": -73.4, "PW6B95-D3(BJ)": -93.6, "PBE0-D3(BJ)": -102.4, "r²SCAN-D4": -106.8, "range": "33.4 kJ/mol, 36% of their mean size", "signs": "agree"}, "entropy_at_298_K_J_mol_K": -157.8, "parting": ["Si–Cl 2.06 Å, order 1.16"], "forming": ["Si–Si 2.39 Å, order 0.68", "Si–Cl 3.71 Å, order 0.03"], "other_bonds_between_the_two": ["Si–H 1.94 Å, order 0.24", "Si–H 1.94 Å, order 0.24", "H–Si 1.55 Å, order 0.67"], "charge_on_the_first_reactants_atoms_e": -0.07}]}], "rates": {"°C": [100, 200, 300, 400], "log10_rate_constant_cm3_per_molecule_and_s": {"ωB97M-V": [-10.3, -11.0, -11.4, -11.7], "PW6B95-D3(BJ)": [-9.4, -9.5, -9.9, -10.4], "PBE0-D3(BJ)": [-9.3, -9.3, -9.5, -9.8], "r²SCAN-D4": [-9.3, -9.3, -9.4, -9.7], "CCSD(T)": [-11.2, -11.7, -12.0, -12.2], "range": [1.9, 2.4, 2.6, 2.5]}, "ωB97M-V_log10_chance_per_collision": [-0.9, -1.7, -2.1, -2.5], "ωB97M-V_limited_at_300_°C_by": "a saddle", "ωB97M-V_tunnelling_factor_at_the_highest_saddle": [1.0, 1.0, 1.0, 1.0]}, "doubts": ["A single product has to lose its energy in collisions, so at a reactor's low pressure the rate can be far lower, or the product may fall apart in another way.", "Some of these results are doubtful; see the notes after them."], "notes_on_the_results": {"doubts": ["Its highest saddle lies below the free reactants in electronic energy, where transition-state theory overstates the rate. No barrier was sought on the way into the complex before it."]}, "run_times": ["search over shapes, conformers and spins, with the learned potential OrbMol-v2, 3 runs (3 to 8 atoms): 13 to 15 s each on 4 vCPUs (AMD EPYC, Intel Xeon).", "ωB97X-D3(BJ) relaxations and vibrations, and single points in four functionals, in PySCF, 2 runs (3 to 5 atoms): 13 to 66 s each on 4 vCPUs (AMD EPYC).", "ωB97X-D3(BJ) relaxations and vibrations, and single points in four functionals, in PySCF (8 atoms): 124 s on 8 vCPUs (AMD EPYC).", "search for a reaction's path, with the learned potential OrbMol-v2, 2 runs (8 atoms): 181 to 201 s each on 16 vCPUs (AMD EPYC, Intel Xeon).", "ωB97X-D3(BJ) saddle search and vibrations, and single points in four functionals, in PySCF (8 atoms): 369 s on 8 vCPUs (AMD EPYC).", "ωB97X-D3(BJ) relaxation of a complex, its vibrations, and single points in four functionals, in PySCF (8 atoms): 158 s on 8 vCPUs (AMD EPYC).", "CCSD(T) in a triple-zeta basis, and MP2 in that and a quadruple-zeta one, in PySCF, 2 runs (8 atoms): 156 to 182 s each on 8 vCPUs (AMD EPYC, Intel Xeon).", "CCSD(T) in a triple-zeta basis, and MP2 in that and a quadruple-zeta one, in PySCF, 2 runs (3 to 5 atoms): 7 to 63 s each on 4 vCPUs (AMD EPYC)."]}